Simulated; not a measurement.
{"formula": "YPd3Si", "space_group": "P4mm", "property": "orbital make-up of the electronic states", "method": {"name": "r²SCAN, with Löwdin's projections of the states", "program": "our DFT code", "known_error": "In our tests on 61 crystals, our DFT code and VASP agreed within 0.05 eV on a centre and 1 point on a share nine times in ten, but another choice of orbitals often changes a share by 10 to 60% of itself, and typically moves a centre by 0.1 eV, or by 0.3 for an early metal's d and 0.7 for a metal's p."}, "notes": ["Our DFT code projects the states on free atoms' orbitals, made orthogonal by Löwdin's method, and our own script averages over energy, so counts and shares are approximate.", "A shell's centre is the mean energy of the middle 80% of its filled states, over all its element's atoms, and its marks are the means around their 10% and 90% points. Its count includes its share of the bonds, so a formally empty shell has one too.", "Energies are from the Fermi level, and states are counted down to −12 eV, or −17 for Y 4d and Si 3p. A shell may have gaps between its marks, so its centre is a mean and needn't be a level. Weight in a distant band can pull a mark far out, and the centre too.", "Densities of states are of both spins, and are converged to about 5%, except beside narrow peaks and in dips. Those at the Fermi level are averaged over about 0.1 eV, so beside a steep edge they take in its tail.", "The rest of the states lies in shells that aren't named, such as most elements' outer s, or in no orbital, as between the atoms. Most metals' empty p shells aren't projected on, so their neighbours' counts and shares take in part of that weight.", "The d shell of Y is wide enough to take in part of the neighbours' states, so its weight in the filled states and at the Fermi level can be too high."], "values": {"filled_shells": {"Y 4d": {"electrons_per_atom": 1.8, "centre_eV": -2.86, "lower_mark_eV": -6.2, "upper_mark_eV": -0.3}, "Pd 4d": {"electrons_per_atom": 9.3, "centre_eV": -3.61, "lower_mark_eV": -5.4, "upper_mark_eV": -2.0}, "Si 3p": {"electrons_per_atom": 2.8, "centre_eV": -3.99, "lower_mark_eV": -6.0, "upper_mark_eV": -0.7}}, "states_at_the_fermi_level_per_eV_per_atom": 0.53, "mean_states_per_eV_per_atom_in_ranges_from_the_fermi_level": {"−1.5 to 0 eV": 0.38, "−0.3 to 0 eV": 0.52, "0 to 0.3 eV": 0.51, "0 to 1.5 eV": 0.53}, "shares_at_the_fermi_level_percent": {"Pd 4d": 30, "Y 4d": 27, "Si 3p": 20, "the rest": 24}, "states_at_the_fermi_level_per_eV_per_atom_of_its_element": {"Y 4d": 0.71, "Pd 4d": 0.27, "Si 3p": 0.52}}, "structure": {"cell": {"a": 4.044, "c": 5.387}, "sites": [["Y", "1a", 0, 0, 0], ["Pd", "1b", 0.5, 0.5, 0.1562], ["Pd", "2c", 0.5, 0, 0.5015], ["Si", "1b", 0.5, 0.5, 0.7318]], "relaxed_in": "r²SCAN", "starting_structure": "a guess, made by putting other elements into a structure that a learned potential had relaxed, and scaling its cell"}, "ground_state": {"method": "r²SCAN", "program": "our DFT code", "energy_above_hull_meV_per_atom": 54, "magnetic_order": "none"}, "notes_on_the_results": {"notes": ["Within 1.5 eV of the Fermi level the density of states, per eV and atom and averaged over about 0.1 eV, is highest (0.66) at +0.75 eV. Within 1.5 eV of the Fermi level it is lowest (0.23) at −0.60 eV."]}, "run_times": {"this_property": ["Our DFT code, r²SCAN single point with density of states (5 atoms, 567 k-points, 3,072-point k-mesh for the density of states): 36 s on 4 vCPUs (AMD EPYC)."]}}